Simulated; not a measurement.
{"material": "P4/mmm Ca₃BN₃(110) on Pna2₁ ZnSiN₂(010)", "family": "junctions of semiconductors and insulators", "design": {"substrate": "ZnSiN2", "film": "Ca3BN3", "fit": 1}, "method": "One abrupt interface between two stoichiometric slabs in vacuum, at 0 K, with the film strained to the substrate. Indices are on the axes of each space group's standard setting. Each crystal was relaxed beforehand in r²SCAN+rVV10 in VASP. The learned potential PET-MAD ranked its faces and endings, and with D3 chose the arrangement, and but for magnetic metals and some other magnets set the film's thinning and inner displacements and each slab's far face, which DFT holds as they are. r²SCAN+rVV10 in our DFT code (PAW, 480 eV, dipole correction) relaxed up to 6 Å on each side of the interface, and the same atoms of each slab alone, for up to three pairs of endings. The values are those of the pair with the highest work of separation less the cost of its two cuts, which is the potential's less what the bare slabs gain in DFT. Band edges are those of the unstrained bulk crystals in HSE06, plus any spin–orbit shift from r²SCAN in VASP, lined up by the atoms' potentials in each slab's middle, and followed to the interface along any field there.", "check_against_measurements": {"summary": "The valence offsets were compared with published measurements on 103 pairs, whatever face was measured, and the conduction offsets on 40, many of them derived from measured gaps. They were 0.91 and 0.93 eV off (root mean square). Half of the valence offsets were within 0.38 eV, but 19 missed by over 1 eV, and the worst by 3.9 eV. Sorted afterwards, those with a face that is said to be made neutral by a partly filled plane, or with a warning of a field, did no better than predicting no change, and those with a gap of over 6 eV were about 1.2 eV off. The work and the dipole are unchecked. About a fifth of the library was added after this comparison: most of its magnets, ordered alloys and semimetals, every crystal of over 24 atoms, and those with Pr, Nd or a noble gas.", "properties": {"valence offset": {"bar": "missed, with a mean error in a change of 0.92 eV, against a bar of 0.35 and 1.76 for predicting no change", "least_change_taken_as_resolved": "0.95 eV"}, "conduction offset": {"bar": "missed, with a mean error in a change of 0.70 eV, against a bar of 0.35 and 1.42 for predicting no change", "least_change_taken_as_resolved": "0.95 eV"}}}, "warnings": ["Nothing tests how far the two crystals would react in time, or whether this interface could be grown. Other faces, endings or oxygen contents can give very different values."], "substrate": {"formula": "ZnSiN2", "space_group": "Pna2_1", "lattice_lengths_A": [5.229, 6.244, 5.019], "face": "(010)", "cells_in_the_ending": 1, "outer_planes_before_relaxing": "ZnSiN, N at 0.3 Å, ZnSiN at 1.7 Å, N at 1.9 Å", "on_the_relaxed_bare_face": "each element's outermost atom lies at a depth of 0.0 Å for N, 0.3 Å for Zn and 0.5 Å for Si", "hse06_gap_eV": 4.88, "r2scan_rvv10_gap_without_spin_orbit_coupling_eV": 3.86, "spin_orbit_coupling_included": true, "bare_ionisation_energy_eV": 7.25, "bare_electron_affinity_eV": 2.37}, "film": {"formula": "Ca3BN3", "space_group": "P4/mmm", "lattice_lengths_A": [3.545, 3.545, 8.099], "face": "(110)", "cells_in_the_ending": 1, "outer_planes_before_relaxing": "Ca₃BN₃, Ca₃BN₃ at 2.5 Å", "on_the_relaxed_bare_face": "each element's outermost atom lies at a depth of 0.0 Å for Ca, 0.0 Å for B and 0.1 Å for N", "note": "The lattice lengths are the unstrained crystal's, and the bare levels the strained film's.", "hse06_gap_eV": 1.29, "r2scan_rvv10_gap_without_spin_orbit_coupling_eV": 0.79, "spin_orbit_coupling_included": false, "bare_ionisation_energy_eV": 2.86, "bare_electron_affinity_eV": 1.57}, "fit": "2 cells of Ca₃BN₃(110) on 3 of ZnSiN₂(010), with [1-10] along [001], in 78.7 Å² and 270 atoms; the film is strained by +0.1% and −3.1% in the plane and +1.1% along its normal", "values": {"valence_offset_eV": 1.07, "conduction_offset_eV": -2.52, "work_of_separation_J_per_m2": 1.86, "shortest_distance_across_A": 1.79, "interface_dipole_eV": -3.32, "alignment": "straddling (type I), with the lower conduction edge in Ca₃BN₃ and the higher valence edge in Ca₃BN₃"}, "standard_errors": {}, "definitions": {"valence_offset_eV": "The film's valence edge less the substrate's.", "conduction_offset_eV": "The film's conduction edge less the substrate's.", "work_of_separation_J_per_m2": "The energy to part the interface into two relaxed slabs, with the film still strained.", "shortest_distance_across_A": "The shortest distance between an atom of the substrate and one of the film.", "interface_dipole_eV": "How far joining raises the film's levels against the substrate's, from where a common vacuum level puts them."}, "search": ["the learned potential PET-MAD, with D3's dispersion, relaxed 32 placings of 2 pairs of endings, and has a work of separation of 1.91 J/m² for this one", "ZnSiN₂ ends, before relaxing and in one cell of its face, in ZnSiN, N at 0.3 Å, ZnSiN at 1.7 Å, N at 1.9 Å", "Ca₃BN₃ ends, before relaxing and in one cell of its face, in Ca₃BN₃, Ca₃BN₃ at 2.5 Å"], "other_endings": ["in the same DFT with ZnSiN₂ ending in another arrangement of the same planes, which ranks 0.08 J/m² behind: valence offset +1.72 eV, conduction offset −1.87 eV, dipole −2.70 eV and work of separation 1.69 J/m², with a bare ionisation energy of 7.28 eV for ZnSiN₂ and N–Si nearest across (its joined cell's furthest atom, of N, moved 0.82 Å)"], "bonding": "shortest distance across 1.79 Å (N–Si, the film's atom first); contacts within 1.17 times their covalent radii and 0.7 Å of both atoms' shortest: N–Si 3.8 per nm² at 1.79–1.91 Å, N–Zn 1.3 per nm² at 2.17 Å, Ca–N 7.6 per nm² at 2.19–2.48 Å, Ca–Zn 2.5 per nm² at 2.84–3.14 Å", "structure": {"cell_A": [[5.019, 0.0, 0.0], [0.0, 15.687, 0.0], [0.0, 0.0, 53.76]], "symbols": "N Zn Si N N Si Zn N N Zn Si N N Si Zn N N Zn Si N N Si Zn N N Zn Si N N Si Zn N N Zn Si N N Si Zn N N Zn Si N N Si Zn N N Zn Si N N Si Zn N N Zn Si N N Si Zn N N Zn Si N N Si Zn N N Zn Si N N Si Zn N N Zn Si N N Si Zn N N Zn Si N N Si Zn N N Zn Si N N Si Zn N N Zn Si N N Si Zn N N Zn Si N N Si Zn N N Zn Si N N Si Zn N N Zn Si N N Si Zn N N Zn Si N N Si Zn N Ca Ca Ca B N N N Ca Ca Ca B N N N Ca Ca Ca B N N N Ca Ca Ca B N N N Ca Ca Ca B N N N Ca Ca Ca B N N N Ca Ca Ca B N N N Ca Ca Ca B N N N Ca Ca Ca B N N N Ca Ca Ca B N N N Ca Ca Ca B N N N Ca Ca Ca B N N N Ca Ca Ca B N N N Ca Ca Ca B N N N Ca Ca Ca B N N N Ca Ca Ca B N N N Ca Ca Ca B N N N Ca Ca Ca B N N N", "substrate_atoms": 144, "positions_from_the_learned_potential_A": [[0.75, 2.89, 7.0], [4.91, 4.56, 7.32], [2.29, 3.15, 7.49], [3.0, 4.67, 7.39], [3.0, 2.05, 8.57], [2.5, 0.39, 8.74], [5.01, 2.13, 8.68], [0.76, 0.28, 8.92], [3.27, 4.96, 10.17], [2.51, 3.07, 10.36], [5.02, 4.85, 10.33], [0.47, 3.17, 10.48], [0.48, 0.56, 11.72], [5.02, 2.23, 11.88], [2.51, 0.44, 11.89], [3.28, 2.32, 12.04], [0.77, 2.91, 13.28], [0.0, 4.79, 13.44], [2.51, 2.99, 13.44], [2.99, 4.67, 13.61], [2.99, 2.05, 14.83], [2.51, 0.38, 15.0], [0.0, 2.18, 15.0], [0.77, 0.29, 15.16], [3.28, 4.94, 16.4], [2.51, 3.05, 16.56], [5.02, 4.85, 16.56], [0.48, 3.18, 16.73], [0.48, 0.56, 17.96], [5.02, 2.23, 18.12], [2.51, 0.44, 18.13], [3.28, 2.32, 18.29], [0.74, 2.91, 19.53], [4.99, 4.79, 19.66], [2.48, 2.99, 19.67], [2.96, 4.67, 19.82], [2.94, 2.05, 21.05], [2.46, 0.38, 21.2], [4.95, 2.18, 21.29], [0.72, 0.32, 21.4], [3.22, 4.9, 22.58], [2.33, 3.06, 22.76], [4.95, 4.82, 22.78], [0.32, 3.17, 23.06], [0.23, 0.58, 24.22], [4.64, 2.25, 24.44], [2.17, 0.56, 24.06], [2.94, 2.26, 24.4], [0.75, 8.12, 7.0], [4.91, 9.79, 7.32], [2.29, 8.38, 7.49], [3.0, 9.9, 7.39], [3.0, 7.28, 8.57], [2.5, 5.61, 8.74], [5.01, 7.36, 8.68], [0.76, 5.51, 8.92], [3.27, 10.19, 10.17], [2.51, 8.3, 10.36], [5.02, 10.07, 10.33], [0.47, 8.4, 10.48], [0.48, 5.79, 11.72], [5.02, 7.46, 11.88], [2.51, 5.67, 11.89], [3.28, 7.55, 12.04], [0.77, 8.13, 13.28], [0.0, 10.02, 13.44], [2.51, 8.22, 13.44], [2.99, 9.89, 13.61], [2.99, 7.28, 14.83], [2.51, 5.61, 15.0], [0.0, 7.41, 15.0], [0.77, 5.52, 15.16], [3.28, 10.17, 16.4], [2.51, 8.28, 16.56], [5.02, 10.08, 16.56], [0.48, 8.41, 16.73], [0.48, 5.79, 17.96], [5.02, 7.46, 18.12], [2.51, 5.67, 18.13], [3.28, 7.55, 18.29], [0.78, 8.13, 19.53], [0.04, 10.03, 19.7], [2.52, 8.23, 19.69], [3.03, 9.89, 19.85], [2.99, 7.28, 21.08], [2.48, 5.61, 21.2], [0.02, 7.42, 21.27], [0.74, 5.5, 21.39], [3.42, 10.18, 22.66], [2.61, 8.35, 22.85], [0.14, 10.12, 22.85], [0.6, 8.43, 23.03], [0.45, 5.74, 24.15], [0.01, 7.4, 24.3], [2.38, 5.89, 24.04], [3.36, 7.48, 24.46], [0.75, 13.34, 7.0], [4.91, 15.02, 7.32], [2.29, 13.61, 7.49], [3.0, 15.13, 7.39], [3.0, 12.5, 8.57], [2.5, 10.84, 8.74], [5.01, 12.59, 8.68], [0.76, 10.74, 8.92], [3.27, 15.42, 10.17], [2.51, 13.53, 10.36], [5.02, 15.3, 10.33], [0.47, 13.63, 10.48], [0.48, 11.02, 11.72], [5.02, 12.69, 11.88], [2.51, 10.9, 11.89], [3.28, 12.78, 12.04], [0.77, 13.36, 13.28], [0.0, 15.25, 13.44], [2.51, 13.45, 13.44], [2.99, 15.12, 13.61], [2.99, 12.51, 14.83], [2.51, 10.84, 15.0], [0.0, 12.64, 15.0], [0.77, 10.75, 15.16], [3.28, 15.4, 16.4], [2.51, 13.51, 16.56], [5.02, 15.31, 16.56], [0.48, 13.64, 16.73], [0.48, 11.02, 17.96], [5.02, 12.69, 18.12], [2.51, 10.89, 18.13], [3.28, 12.78, 18.29], [0.78, 13.36, 19.52], [5.0, 15.24, 19.68], [2.52, 13.44, 19.69], [2.97, 15.13, 19.82], [3.05, 12.51, 21.06], [2.6, 10.85, 21.26], [0.06, 12.64, 21.28], [0.86, 10.74, 21.4], [3.22, 15.38, 22.58], [2.58, 13.48, 22.84], [4.94, 15.33, 22.81], [0.59, 13.71, 22.97], [0.73, 11.07, 24.17], [0.11, 12.69, 24.29], [2.83, 10.93, 24.5], [3.46, 12.82, 24.42], [1.5, 2.6, 46.61], [4.01, 0.45, 46.76], [4.01, 12.6, 46.76], [1.5, 14.36, 46.75], [4.0, 2.6, 46.64], [1.5, 0.02, 46.69], [1.49, 13.02, 46.7], [4.01, 2.6, 44.18], [1.5, 0.38, 44.22], [1.5, 12.67, 44.22], [4.01, 14.37, 44.22], [1.5, 2.6, 44.21], [4.01, 0.02, 44.21], [4.0, 13.03, 44.21], [1.5, 2.6, 41.69], [4.01, 0.41, 41.69], [4.0, 12.64, 41.69], [1.5, 14.37, 41.69], [4.01, 2.6, 41.69], [1.5, 0.02, 41.69], [1.49, 13.03, 41.69], [4.01, 2.6, 39.16], [1.5, 0.41, 39.16], [1.5, 12.64, 39.16], [4.01, 14.37, 39.16], [1.5, 2.6, 39.16], [4.01, 0.02, 39.16], [4.0, 13.03, 39.16], [1.5, 2.6, 36.63], [4.01, 0.41, 36.63], [4.0, 12.64, 36.62], [1.5, 14.37, 36.63], [4.01, 2.6, 36.63], [1.5, 0.02, 36.63], [1.49, 13.03, 36.63], [4.01, 2.6, 34.09], [1.5, 0.41, 34.1], [1.5, 12.64, 34.09], [4.01, 14.37, 34.09], [1.5, 2.6, 34.09], [4.01, 0.02, 34.1], [4.0, 13.03, 34.09], [1.5, 2.6, 31.56], [4.01, 0.41, 31.56], [4.0, 12.64, 31.56], [1.5, 14.37, 31.56], [4.01, 2.6, 31.56], [1.5, 0.02, 31.56], [1.49, 13.03, 31.56], [4.24, 2.62, 29.09], [1.71, 0.39, 29.03], [1.29, 12.66, 29.1], [4.04, 14.42, 29.05], [1.78, 2.6, 28.94], [4.26, 0.05, 29.03], [3.83, 13.09, 29.09], [2.04, 2.67, 26.5], [4.39, 0.29, 26.41], [3.43, 12.74, 26.63], [1.4, 14.3, 26.26], [4.83, 2.66, 26.15], [2.03, 15.37, 26.72], [0.73, 13.17, 25.97], [1.5, 10.45, 46.61], [4.01, 8.29, 46.76], [4.01, 4.76, 46.76], [1.5, 6.52, 46.75], [4.0, 10.44, 46.64], [1.5, 7.87, 46.69], [1.49, 5.17, 46.7], [4.01, 10.45, 44.18], [1.5, 8.23, 44.22], [1.5, 4.82, 44.22], [4.01, 6.53, 44.22], [1.5, 10.45, 44.21], [4.01, 7.86, 44.21], [4.0, 5.19, 44.21], [1.5, 10.45, 41.69], [4.01, 8.25, 41.69], [4.0, 4.8, 41.69], [1.5, 6.52, 41.69], [4.01, 10.45, 41.69], [1.5, 7.86, 41.69], [1.49, 5.19, 41.69], [4.01, 10.45, 39.16], [1.5, 8.25, 39.16], [1.5, 4.8, 39.16], [4.01, 6.52, 39.16], [1.5, 10.45, 39.16], [4.01, 7.86, 39.16], [4.0, 5.19, 39.16], [1.5, 10.45, 36.63], [4.01, 8.25, 36.63], [4.0, 4.8, 36.62], [1.5, 6.52, 36.63], [4.01, 10.45, 36.63], [1.5, 7.86, 36.63], [1.49, 5.19, 36.63], [4.01, 10.45, 34.09], [1.5, 8.25, 34.1], [1.5, 4.8, 34.09], [4.01, 6.52, 34.09], [1.5, 10.45, 34.09], [4.01, 7.86, 34.1], [4.0, 5.19, 34.09], [1.5, 10.45, 31.56], [4.01, 8.25, 31.56], [4.0, 4.8, 31.56], [1.5, 6.52, 31.56], [4.01, 10.45, 31.56], [1.5, 7.86, 31.56], [1.49, 5.19, 31.56], [3.76, 10.44, 29.05], [1.28, 8.22, 29.12], [1.69, 4.82, 29.06], [4.02, 6.49, 29.01], [1.21, 10.44, 28.98], [3.81, 7.82, 29.05], [4.23, 5.17, 29.02], [0.84, 10.41, 26.45], [3.38, 8.27, 26.55], [4.41, 4.91, 26.27], [1.35, 6.64, 26.39], [3.31, 10.48, 26.52], [0.7, 7.78, 26.01], [1.95, 5.54, 26.8]], "relaxed_positions_A": [[0.75, 2.89, 7.0], [4.91, 4.56, 7.32], [2.29, 3.15, 7.49], [3.0, 4.67, 7.39], [3.0, 2.05, 8.57], [2.5, 0.39, 8.74], [5.01, 2.13, 8.68], [0.76, 0.28, 8.92], [3.27, 4.96, 10.17], [2.51, 3.07, 10.36], [5.02, 4.85, 10.33], [0.47, 3.17, 10.48], [0.48, 0.56, 11.72], [5.02, 2.23, 11.88], [2.51, 0.44, 11.89], [3.28, 2.32, 12.04], [0.77, 2.91, 13.28], [0.0, 4.79, 13.44], [2.51, 2.99, 13.44], [2.99, 4.67, 13.61], [2.99, 2.05, 14.83], [2.51, 0.38, 15.0], [0.0, 2.18, 15.0], [0.77, 0.29, 15.16], [3.28, 4.94, 16.4], [2.51, 3.05, 16.56], [5.02, 4.85, 16.56], [0.48, 3.18, 16.73], [0.48, 0.56, 17.96], [5.02, 2.23, 18.12], [2.51, 0.44, 18.13], [3.28, 2.32, 18.29], [0.74, 2.91, 19.53], [5.0, 4.79, 19.66], [2.48, 2.99, 19.67], [2.97, 4.67, 19.83], [2.93, 2.05, 21.06], [2.46, 0.38, 21.21], [4.95, 2.18, 21.28], [0.72, 0.31, 21.42], [3.22, 4.9, 22.59], [2.34, 3.05, 22.75], [4.95, 4.81, 22.79], [0.32, 3.16, 23.08], [0.24, 0.58, 24.25], [4.64, 2.25, 24.45], [2.18, 0.56, 24.06], [2.94, 2.27, 24.42], [0.75, 8.12, 7.0], [4.91, 9.79, 7.32], [2.29, 8.38, 7.49], [3.0, 9.9, 7.39], [3.0, 7.28, 8.57], [2.5, 5.61, 8.74], [5.01, 7.36, 8.68], [0.76, 5.51, 8.92], [3.27, 10.19, 10.17], [2.51, 8.3, 10.36], [5.02, 10.07, 10.33], [0.47, 8.4, 10.48], [0.48, 5.79, 11.72], [5.02, 7.46, 11.88], [2.51, 5.67, 11.89], [3.28, 7.55, 12.04], [0.77, 8.13, 13.28], [0.0, 10.02, 13.44], [2.51, 8.22, 13.44], [2.99, 9.89, 13.61], [2.99, 7.28, 14.83], [2.51, 5.61, 15.0], [0.0, 7.41, 15.0], [0.77, 5.52, 15.16], [3.28, 10.17, 16.4], [2.51, 8.28, 16.56], [5.02, 10.08, 16.56], [0.48, 8.41, 16.73], [0.48, 5.79, 17.96], [5.02, 7.46, 18.12], [2.51, 5.67, 18.13], [3.28, 7.55, 18.29], [0.78, 8.13, 19.53], [0.04, 10.03, 19.7], [2.52, 8.23, 19.69], [3.03, 9.89, 19.86], [2.99, 7.28, 21.08], [2.48, 5.61, 21.2], [0.02, 7.42, 21.27], [0.74, 5.5, 21.4], [3.41, 10.18, 22.67], [2.61, 8.35, 22.84], [0.14, 10.11, 22.86], [0.6, 8.43, 23.05], [0.45, 5.74, 24.16], [0.01, 7.4, 24.31], [2.38, 5.88, 24.05], [3.35, 7.48, 24.47], [0.75, 13.34, 7.0], [4.91, 15.02, 7.32], [2.29, 13.61, 7.49], [3.0, 15.13, 7.39], [3.0, 12.5, 8.57], [2.5, 10.84, 8.74], [5.01, 12.59, 8.68], [0.76, 10.74, 8.92], [3.27, 15.42, 10.17], [2.51, 13.53, 10.36], [5.02, 15.3, 10.33], [0.47, 13.63, 10.48], [0.48, 11.02, 11.72], [5.02, 12.69, 11.88], [2.51, 10.9, 11.89], [3.28, 12.78, 12.04], [0.77, 13.36, 13.28], [0.0, 15.25, 13.44], [2.51, 13.45, 13.44], [2.99, 15.12, 13.61], [2.99, 12.51, 14.83], [2.51, 10.84, 15.0], [0.0, 12.64, 15.0], [0.77, 10.75, 15.16], [3.28, 15.4, 16.4], [2.51, 13.51, 16.56], [5.02, 15.31, 16.56], [0.48, 13.64, 16.73], [0.48, 11.02, 17.96], [5.02, 12.69, 18.12], [2.51, 10.89, 18.13], [3.28, 12.78, 18.29], [0.78, 13.36, 19.53], [5.01, 15.25, 19.68], [2.52, 13.45, 19.69], [2.97, 15.13, 19.83], [3.05, 12.51, 21.07], [2.6, 10.85, 21.27], [0.06, 12.64, 21.28], [0.86, 10.74, 21.41], [3.22, 15.38, 22.6], [2.58, 13.48, 22.83], [4.94, 15.33, 22.83], [0.59, 13.71, 23.0], [0.72, 11.07, 24.18], [0.1, 12.69, 24.3], [2.82, 10.93, 24.49], [3.45, 12.82, 24.44], [1.48, 2.61, 46.63], [3.99, 0.45, 46.77], [3.99, 12.61, 46.77], [1.48, 14.37, 46.77], [3.98, 2.61, 46.65], [1.48, 0.03, 46.71], [1.47, 13.02, 46.72], [3.99, 2.61, 44.19], [1.48, 0.39, 44.24], [1.48, 12.67, 44.24], [3.99, 14.37, 44.23], [1.48, 2.61, 44.22], [3.99, 0.03, 44.23], [3.98, 13.04, 44.23], [1.48, 2.61, 41.71], [3.99, 0.41, 41.71], [3.98, 12.65, 41.71], [1.48, 14.37, 41.71], [3.98, 2.61, 41.71], [1.48, 0.02, 41.71], [1.47, 13.04, 41.71], [3.98, 2.61, 39.18], [1.48, 0.41, 39.18], [1.47, 12.65, 39.17], [3.99, 14.37, 39.18], [1.48, 2.61, 39.18], [3.99, 0.02, 39.18], [3.98, 13.04, 39.17], [1.48, 2.61, 36.64], [3.99, 0.41, 36.64], [3.98, 12.65, 36.64], [1.48, 14.37, 36.64], [3.98, 2.61, 36.64], [1.48, 0.02, 36.65], [1.47, 13.04, 36.64], [3.98, 2.61, 34.11], [1.48, 0.41, 34.11], [1.47, 12.65, 34.11], [3.99, 14.37, 34.11], [1.48, 2.61, 34.11], [3.99, 0.02, 34.11], [3.98, 13.04, 34.11], [1.48, 2.61, 31.58], [3.99, 0.41, 31.58], [3.98, 12.65, 31.58], [1.48, 14.37, 31.58], [3.98, 2.61, 31.58], [1.48, 0.02, 31.58], [1.47, 13.04, 31.58], [4.23, 2.62, 29.07], [1.7, 0.39, 29.04], [1.25, 12.66, 29.08], [4.02, 14.42, 29.08], [1.77, 2.61, 28.98], [4.25, 0.06, 29.07], [3.79, 13.1, 29.12], [2.03, 2.68, 26.5], [4.38, 0.29, 26.42], [3.4, 12.75, 26.63], [1.37, 14.29, 26.3], [4.82, 2.65, 26.19], [2.02, 15.34, 26.78], [0.71, 13.15, 26.02], [1.48, 10.45, 46.63], [3.99, 8.29, 46.77], [3.99, 4.76, 46.77], [1.48, 6.53, 46.77], [3.98, 10.45, 46.65], [1.48, 7.87, 46.71], [1.47, 5.18, 46.72], [3.99, 10.45, 44.19], [1.48, 8.23, 44.24], [1.48, 4.83, 44.24], [3.99, 6.53, 44.23], [1.48, 10.45, 44.22], [3.99, 7.87, 44.23], [3.98, 5.19, 44.23], [1.48, 10.45, 41.71], [3.99, 8.26, 41.71], [3.98, 4.8, 41.71], [1.48, 6.53, 41.71], [3.98, 10.45, 41.71], [1.48, 7.87, 41.71], [1.47, 5.19, 41.71], [3.98, 10.45, 39.18], [1.48, 8.26, 39.18], [1.47, 4.8, 39.17], [3.99, 6.53, 39.18], [1.48, 10.45, 39.18], [3.99, 7.87, 39.18], [3.98, 5.19, 39.17], [1.48, 10.45, 36.64], [3.99, 8.26, 36.64], [3.98, 4.8, 36.64], [1.48, 6.53, 36.64], [3.98, 10.45, 36.64], [1.48, 7.87, 36.65], [1.47, 5.19, 36.64], [3.98, 10.45, 34.11], [1.48, 8.26, 34.11], [1.47, 4.8, 34.11], [3.99, 6.53, 34.11], [1.48, 10.45, 34.11], [3.99, 7.87, 34.11], [3.98, 5.19, 34.11], [1.48, 10.45, 31.58], [3.99, 8.26, 31.58], [3.98, 4.8, 31.58], [1.48, 6.53, 31.58], [3.98, 10.45, 31.58], [1.48, 7.87, 31.58], [1.47, 5.19, 31.58], [3.72, 10.45, 29.03], [1.24, 8.23, 29.1], [1.68, 4.83, 29.07], [3.99, 6.5, 29.05], [1.17, 10.45, 29.04], [3.76, 7.83, 29.08], [4.23, 5.18, 29.07], [0.83, 10.41, 26.45], [3.36, 8.26, 26.56], [4.41, 4.92, 26.25], [1.34, 6.62, 26.42], [3.28, 10.48, 26.56], [0.68, 7.76, 26.06], [1.95, 5.52, 26.83]], "largest_force_eV_per_A": 0.032}, "run_times": ["structure search with the learned potential PET-MAD and D3 (270 atoms): 879 s on 16 vCPUs (AMD EPYC).", "r²SCAN+rVV10 potentials and edges of a bulk crystal in our DFT code, 2 runs (7 to 16 atoms): 4 to 5 s each on 16 vCPUs (AMD EPYC).", "HSE06 band edges of a bulk crystal in our DFT code, 2 runs (7 to 16 atoms): 12 to 16 s each on 16 vCPUs (Intel Xeon).", "r²SCAN+rVV10 relaxation of a slab in our DFT code, 5 runs (126 to 270 atoms): 113 to 1,511 s each on 16 vCPUs (Intel Xeon).", "r²SCAN+rVV10 single point of a slab in our DFT code, 5 runs (126 to 270 atoms): 79 to 430 s each on 16 vCPUs (Intel Xeon)."]}